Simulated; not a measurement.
{"material": "I-42d CuInS₂(101) on P-3m1 ZrSe₂(0001)", "family": "junctions of semiconductors and insulators", "design": {"substrate": "ZrSe2", "film": "CuInS2", "fit": 1}, "method": "One abrupt interface between two stoichiometric slabs in vacuum, at 0 K, with the film strained to the substrate. Indices are on the axes of each space group's standard setting. Each crystal was relaxed beforehand in r²SCAN+rVV10 in VASP. The learned potential PET-MAD ranked its faces and endings, and with D3 chose the arrangement, and but for magnetic metals and some other magnets set the film's thinning and inner displacements and each slab's far face, which DFT holds as they are. r²SCAN+rVV10 in our DFT code (PAW, 480 eV, dipole correction) relaxed up to 6 Å on each side of the interface, and the same atoms of each slab alone, for up to three pairs of endings. The values are those of the pair with the highest work of separation less the cost of its two cuts, which is the potential's less what the bare slabs gain in DFT. Band edges are those of the unstrained bulk crystals in HSE06, plus any spin–orbit shift from r²SCAN in VASP, lined up by the atoms' potentials in each slab's middle, and followed to the interface along any field there.", "check_against_measurements": {"summary": "The valence offsets were compared with published measurements on 103 pairs, whatever face was measured, and the conduction offsets on 40, many of them derived from measured gaps. They were 0.91 and 0.93 eV off (root mean square). Half of the valence offsets were within 0.38 eV, but 19 missed by over 1 eV, and the worst by 3.9 eV. Sorted afterwards, those with a face that is said to be made neutral by a partly filled plane, or with a warning of a field, did no better than predicting no change, and those with a gap of over 6 eV were about 1.2 eV off. The work and the dipole are unchecked. About a fifth of the library was added after this comparison: most of its magnets, ordered alloys and semimetals, every crystal of over 24 atoms, and those with Pr, Nd or a noble gas.", "properties": {"valence offset": {"bar": "missed, with a mean error in a change of 0.92 eV, against a bar of 0.35 and 1.76 for predicting no change", "least_change_taken_as_resolved": "0.95 eV"}, "conduction offset": {"bar": "missed, with a mean error in a change of 0.70 eV, against a bar of 0.35 and 1.42 for predicting no change", "least_change_taken_as_resolved": "0.95 eV"}}}, "known_limit": "Our DFT code often warns that a k-mesh, which is shifted off Γ, lacks the crystal's symmetry. For 107 bulk crystals with that warning, the HSE06 gaps were within 0.1 eV of VASP's. Its effect on the slabs is untested.", "warnings": ["Nothing tests how far the two crystals would react in time, or whether this interface could be grown. Other faces, endings or oxygen contents can give very different values."], "substrate": {"formula": "ZrSe2", "space_group": "P-3m1", "lattice_lengths_A": [3.796, 3.796, 6.192], "face": "(0001)", "cells_in_the_ending": 1, "outer_planes_before_relaxing": "Se, Zr at 1.6 Å", "on_the_relaxed_bare_face": "each element's outermost atom lies at a depth of 0.0 Å for Se and 1.6 Å for Zr", "hse06_gap_eV": 0.85, "r2scan_rvv10_gap_without_spin_orbit_coupling_eV": 0.6, "spin_orbit_coupling_included": true, "bare_ionisation_energy_eV": 5.94, "bare_electron_affinity_eV": 5.1}, "film": {"formula": "CuInS2", "space_group": "I-42d", "lattice_lengths_A": [5.497, 5.497, 11.102], "face": "(101)", "cells_in_the_ending": 1, "outer_planes_before_relaxing": "S, In at 0.8 Å, S at 1.4 Å, In at 2.0 Å", "on_the_relaxed_bare_face": "each element's outermost atom lies at a depth of 0.0 Å for S, 1.3 Å for In and 3.2 Å for Cu", "note": "The lattice lengths are the unstrained crystal's, and the bare levels the strained film's.", "hse06_gap_eV": 1.19, "r2scan_rvv10_gap_without_spin_orbit_coupling_eV": 0.36, "spin_orbit_coupling_included": true, "bare_ionisation_energy_eV": 5.92, "bare_electron_affinity_eV": 4.73}, "fit": "3 cells of CuInS₂(101) on 8 of ZrSe₂(0001), with [11-1] along [1-100], in 99.8 Å² and 216 atoms; the film is strained by +0.8% and −3.0% in the plane and +1.1% along its normal", "values": {"valence_offset_eV": -0.1, "conduction_offset_eV": 0.25, "work_of_separation_J_per_m2": 0.21, "shortest_distance_across_A": 3.32, "interface_dipole_eV": -0.12, "alignment": "between types I and II, as the two valence edges are nearly level"}, "standard_errors": {"valence_offset_eV": 0.02, "conduction_offset_eV": 0.02, "interface_dipole_eV": 0.01, "shortest_distance_across_A": 0.44}, "definitions": {"valence_offset_eV": "The film's valence edge less the substrate's.", "conduction_offset_eV": "The film's conduction edge less the substrate's.", "work_of_separation_J_per_m2": "The energy to part the interface into two relaxed slabs, with the film still strained.", "shortest_distance_across_A": "The shortest distance between an atom of the substrate and one of the film.", "interface_dipole_eV": "How far joining raises the film's levels against the substrate's, from where a common vacuum level puts them.", "standard_errors": "Rough allowances for tied endings, a field in a slab, charge in r²SCAN's bands or a semimetal's gap on the k-mesh. They aren't statistical, and leave out the method's own error."}, "search": ["the learned potential PET-MAD, with D3's dispersion, relaxed 32 placings of 2 pairs of endings, and has a work of separation of 0.21 J/m² for this one", "ZrSe₂ ends, before relaxing and in one cell of its face, in Se, Zr at 1.6 Å", "CuInS₂ ends, before relaxing and in one cell of its face, in S, In at 0.8 Å, S at 1.4 Å, In at 2.0 Å"], "other_endings": ["in the same DFT with CuInS₂ ending in Cu, S at 0.6 Å, Cu at 1.2 Å, S at 1.7 Å, which ranks 0.00 J/m² behind: valence offset −0.06 eV, conduction offset +0.29 eV, dipole −0.14 eV and work of separation 0.22 J/m², with a bare ionisation energy of 5.86 eV for CuInS₂ and Cu–Se nearest across (its joined cell's furthest atom, of Cu, moved 1.06 Å)", "another pair of endings ties with the first, in this ranking or in the potential's alone, so its values could have come first"], "bonding": "shortest distance across 3.32 Å (S–Se, the film's atom first); contacts within 1.17 times their covalent radii and 0.7 Å of both atoms' shortest: none", "structure": {"cell_A": [[0.0, 6.575, 0.0], [-15.184, 0.0, 0.0], [0.0, 0.0, 64.0]], "symbols": "Se Zr Se Se Zr Se Se Zr Se Se Zr Se Se Zr Se Se Zr Se Se Zr Se Se Zr Se Se Zr Se Se Zr Se Se Zr Se Se Zr Se Se Zr Se Se Zr Se Se Zr Se Se Zr Se Se Zr Se Se Zr Se Se Zr Se Se Zr Se Se Zr Se Se Zr Se Se Zr Se Se Zr Se Se Zr Se Se Zr Se Se Zr Se Se Zr Se Se Zr Se Se Zr Se Se Zr Se Se Zr Se Cu S Cu S In S In S Cu S Cu S In S In S Cu S Cu S In S In S Cu S Cu S In S In S Cu S Cu S In S In S Cu S Cu S In S In S Cu S Cu S In S In S Cu S Cu S In S In S Cu S Cu S In S In S Cu S Cu S In S In S Cu S Cu S In S In S Cu S Cu S In S In S Cu S Cu S In S In S Cu S Cu S In S In S Cu S Cu S In S In S", "substrate_atoms": 96, "positions_from_the_learned_potential_A": [[-9.49, 1.1, 7.73], [-11.39, 6.57, 9.3], [-11.39, 2.19, 10.85], [-9.49, 1.1, 13.87], [-11.39, 0.0, 15.44], [-11.39, 2.19, 17.01], [-9.49, 1.1, 20.06], [-11.39, 0.0, 21.63], [-11.39, 2.19, 23.2], [-9.5, 1.1, 26.23], [-11.41, 6.57, 27.79], [-11.4, 2.2, 29.35], [-11.39, 4.38, 7.73], [-13.29, 3.28, 9.3], [-13.29, 5.48, 10.85], [-11.39, 4.38, 13.87], [-13.29, 3.29, 15.44], [-13.29, 5.48, 17.01], [-11.39, 4.38, 20.06], [-13.29, 3.29, 21.63], [-13.29, 5.48, 23.2], [-11.4, 4.39, 26.23], [-13.3, 3.29, 27.77], [-13.32, 5.5, 29.32], [-5.69, 1.1, 7.73], [-7.6, 6.57, 9.3], [-7.59, 2.19, 10.85], [-5.69, 1.1, 13.87], [-7.59, 0.0, 15.44], [-7.59, 2.19, 17.01], [-5.69, 1.1, 20.06], [-7.59, 0.0, 21.63], [-7.59, 2.19, 23.2], [-5.72, 1.09, 26.21], [-7.62, 0.01, 27.79], [-7.6, 2.2, 29.35], [-7.59, 4.38, 7.73], [-9.49, 3.28, 9.3], [-9.49, 5.48, 10.85], [-7.59, 4.38, 13.87], [-9.49, 3.29, 15.44], [-9.49, 5.48, 17.01], [-7.59, 4.38, 20.06], [-9.49, 3.29, 21.63], [-9.49, 5.48, 23.2], [-7.62, 4.4, 26.22], [-9.51, 3.29, 27.8], [-9.51, 5.49, 29.36], [-1.9, 1.1, 7.73], [-3.8, 6.57, 9.3], [-3.8, 2.19, 10.85], [-1.9, 1.1, 13.87], [-3.8, 0.0, 15.44], [-3.8, 2.19, 17.01], [-1.9, 1.1, 20.06], [-3.8, 0.0, 21.63], [-3.8, 2.19, 23.2], [-1.91, 1.11, 26.21], [-3.81, 0.0, 27.76], [-3.83, 2.21, 29.31], [-3.79, 4.38, 7.73], [-5.7, 3.28, 9.3], [-5.7, 5.48, 10.85], [-3.8, 4.38, 13.87], [-5.69, 3.29, 15.44], [-5.69, 5.48, 17.01], [-3.8, 4.38, 20.06], [-5.69, 3.29, 21.63], [-5.69, 5.48, 23.2], [-3.81, 4.39, 26.21], [-5.72, 3.29, 27.76], [-5.69, 5.48, 29.33], [-13.28, 1.1, 7.73], [-0.0, 6.57, 9.3], [-0.0, 2.19, 10.85], [-13.29, 1.1, 13.87], [0.0, 0.0, 15.44], [-0.0, 2.19, 17.01], [-13.29, 1.1, 20.06], [0.0, 0.0, 21.63], [-0.0, 2.19, 23.2], [-13.3, 1.1, 26.22], [-0.03, 0.01, 27.77], [-0.01, 2.2, 29.34], [-15.18, 4.38, 7.73], [-1.9, 3.28, 9.3], [-1.9, 5.48, 10.85], [-15.18, 4.38, 13.87], [-1.9, 3.29, 15.44], [-1.9, 5.48, 17.01], [-15.18, 4.38, 20.06], [-1.9, 3.29, 21.63], [-1.9, 5.48, 23.2], [-0.01, 4.39, 26.22], [-1.92, 3.3, 27.77], [-1.92, 5.49, 29.35], [-11.96, 0.04, 55.6], [-8.81, 2.88, 56.27], [-13.34, 2.37, 54.96], [-15.13, 3.88, 54.75], [-9.65, 1.92, 54.18], [-11.85, 2.85, 53.39], [-11.29, 5.18, 52.78], [-8.3, 1.91, 52.05], [-12.79, 1.87, 51.53], [-14.68, 3.02, 50.95], [-9.23, 0.79, 50.29], [-11.25, 1.77, 49.83], [-10.74, 4.06, 49.07], [-12.93, 5.05, 48.45], [-12.28, 0.77, 47.81], [-14.34, 1.9, 47.06], [-13.77, 4.05, 46.56], [-10.61, 0.79, 45.96], [-10.22, 2.95, 45.31], [-12.24, 3.93, 44.85], [-11.74, 6.22, 44.08], [-8.87, 2.83, 43.47], [-13.27, 2.93, 42.83], [-0.16, 4.06, 42.08], [-9.7, 1.83, 41.58], [-11.61, 2.95, 40.98], [-11.22, 5.1, 40.33], [-8.18, 1.7, 39.87], [-12.74, 1.8, 39.1], [-14.92, 2.79, 38.48], [-9.21, 0.7, 37.84], [-11.27, 1.85, 37.11], [-10.73, 4.02, 36.56], [-12.63, 5.16, 36.01], [-12.12, 0.73, 35.3], [-9.09, 3.96, 34.95], [-13.82, 4.12, 34.07], [-10.96, 0.58, 33.36], [-10.65, 2.96, 33.37], [-12.28, 4.19, 32.2], [-1.84, 4.42, 55.6], [-13.87, 0.69, 56.27], [-3.21, 0.18, 54.96], [-5.0, 1.69, 54.75], [-14.71, 6.3, 54.18], [-1.73, 0.65, 53.39], [-1.17, 2.99, 52.78], [-13.36, 6.3, 52.05], [-2.66, 6.26, 51.53], [-4.56, 0.83, 50.95], [-14.29, 5.17, 50.29], [-1.13, 6.15, 49.83], [-0.62, 1.87, 49.07], [-2.81, 2.86, 48.45], [-2.15, 5.15, 47.81], [-4.22, 6.28, 47.06], [-3.65, 1.86, 46.56], [-0.49, 5.18, 45.96], [-0.1, 0.76, 45.31], [-2.12, 1.74, 44.85], [-1.62, 4.03, 44.08], [-13.93, 0.64, 43.47], [-3.15, 0.74, 42.83], [-5.22, 1.87, 42.08], [-14.77, 6.21, 41.58], [-1.49, 0.76, 40.98], [-1.1, 2.91, 40.33], [-13.24, 6.09, 39.87], [-2.61, 6.18, 39.1], [-4.8, 0.6, 38.48], [-14.27, 5.08, 37.84], [-1.15, 6.23, 37.11], [-0.61, 1.83, 36.56], [-2.51, 2.97, 36.0], [-2.0, 5.12, 35.29], [-14.16, 1.79, 34.95], [-3.71, 1.94, 34.05], [-0.81, 4.97, 33.36], [-0.52, 0.78, 33.37], [-2.17, 1.98, 32.18], [-6.9, 2.23, 55.6], [-3.75, 5.07, 56.27], [-8.27, 4.57, 54.96], [-10.07, 6.08, 54.75], [-4.59, 4.11, 54.18], [-6.79, 5.04, 53.39], [-6.23, 0.79, 52.78], [-3.24, 4.1, 52.05], [-7.72, 4.06, 51.53], [-9.62, 5.21, 50.95], [-4.16, 2.98, 50.29], [-6.19, 3.96, 49.83], [-5.68, 6.25, 49.07], [-7.87, 0.67, 48.45], [-7.21, 2.96, 47.81], [-9.28, 4.09, 47.06], [-8.71, 6.25, 46.56], [-5.55, 2.98, 45.96], [-5.16, 5.14, 45.31], [-7.18, 6.12, 44.85], [-6.68, 1.84, 44.08], [-3.8, 5.02, 43.47], [-8.21, 5.12, 42.83], [-10.28, 6.25, 42.08], [-4.64, 4.02, 41.58], [-6.55, 5.14, 40.98], [-6.16, 0.72, 40.33], [-3.12, 3.89, 39.87], [-7.67, 3.99, 39.1], [-9.86, 4.99, 38.48], [-4.15, 2.89, 37.84], [-6.2, 4.05, 37.1], [-5.66, 6.21, 36.55], [-7.57, 0.78, 36.01], [-7.05, 2.92, 35.29], [-4.04, 6.18, 34.93], [-8.79, 6.3, 34.09], [-5.88, 2.8, 33.35], [-5.61, 5.18, 33.35], [-7.27, 6.42, 32.22]], "relaxed_positions_A": [[-9.49, 1.1, 7.73], [-11.39, 6.57, 9.3], [-11.39, 2.19, 10.85], [-9.49, 1.1, 13.87], [-11.39, 0.0, 15.44], [-11.39, 2.19, 17.01], [-9.49, 1.1, 20.06], [-11.39, 0.0, 21.63], [-11.39, 2.19, 23.2], [-9.51, 1.1, 26.24], [-11.41, 6.58, 27.79], [-11.41, 2.19, 29.36], [-11.39, 4.38, 7.73], [-13.29, 3.28, 9.3], [-13.29, 5.48, 10.85], [-11.39, 4.38, 13.87], [-13.29, 3.29, 15.44], [-13.29, 5.48, 17.01], [-11.39, 4.38, 20.06], [-13.29, 3.29, 21.63], [-13.29, 5.48, 23.2], [-11.4, 4.39, 26.23], [-13.3, 3.3, 27.78], [-13.32, 5.5, 29.34], [-5.69, 1.1, 7.73], [-7.6, 6.57, 9.3], [-7.59, 2.19, 10.85], [-5.69, 1.1, 13.87], [-7.59, 0.0, 15.44], [-7.59, 2.19, 17.01], [-5.69, 1.1, 20.06], [-7.59, 0.0, 21.63], [-7.59, 2.19, 23.2], [-5.73, 1.09, 26.22], [-7.62, 0.01, 27.8], [-7.6, 2.2, 29.37], [-7.59, 4.38, 7.73], [-9.49, 3.28, 9.3], [-9.49, 5.48, 10.85], [-7.59, 4.38, 13.87], [-9.49, 3.29, 15.44], [-9.49, 5.48, 17.01], [-7.59, 4.38, 20.06], [-9.49, 3.29, 21.63], [-9.49, 5.48, 23.2], [-7.62, 4.4, 26.23], [-9.51, 3.29, 27.81], [-9.52, 5.49, 29.37], [-1.9, 1.1, 7.73], [-3.8, 6.57, 9.3], [-3.8, 2.19, 10.85], [-1.9, 1.1, 13.87], [-3.8, 0.0, 15.44], [-3.8, 2.19, 17.01], [-1.9, 1.1, 20.06], [-3.8, 0.0, 21.63], [-3.8, 2.19, 23.2], [-1.91, 1.11, 26.22], [-3.81, 0.01, 27.77], [-3.83, 2.2, 29.32], [-3.79, 4.38, 7.73], [-5.7, 3.28, 9.3], [-5.7, 5.48, 10.85], [-3.8, 4.38, 13.87], [-5.69, 3.29, 15.44], [-5.69, 5.48, 17.01], [-3.8, 4.38, 20.06], [-5.69, 3.29, 21.63], [-5.69, 5.48, 23.2], [-3.81, 4.39, 26.21], [-5.72, 3.29, 27.76], [-5.69, 5.47, 29.34], [-13.28, 1.1, 7.73], [-0.0, 6.57, 9.3], [-0.0, 2.19, 10.85], [-13.29, 1.1, 13.87], [0.0, 0.0, 15.44], [0.0, 2.19, 17.01], [-13.29, 1.1, 20.06], [0.0, 0.0, 21.63], [0.0, 2.19, 23.2], [-13.3, 1.11, 26.22], [-0.02, 0.01, 27.78], [-0.01, 2.21, 29.36], [-15.18, 4.38, 7.73], [-1.9, 3.28, 9.3], [-1.9, 5.48, 10.85], [-15.18, 4.38, 13.87], [-1.9, 3.29, 15.44], [-1.9, 5.48, 17.01], [-15.18, 4.38, 20.06], [-1.9, 3.29, 21.63], [-1.9, 5.48, 23.2], [-0.02, 4.39, 26.22], [-1.92, 3.3, 27.79], [-1.92, 5.49, 29.36], [-11.95, 0.05, 55.61], [-8.8, 2.89, 56.28], [-13.32, 2.38, 54.96], [-15.12, 3.89, 54.76], [-9.64, 1.93, 54.19], [-11.84, 2.86, 53.4], [-11.28, 5.19, 52.78], [-8.29, 1.92, 52.06], [-12.77, 1.88, 51.54], [-14.67, 3.03, 50.96], [-9.21, 0.8, 50.3], [-11.24, 1.78, 49.84], [-10.73, 4.07, 49.07], [-12.92, 5.06, 48.46], [-12.26, 0.78, 47.82], [-14.33, 1.91, 47.07], [-13.76, 4.06, 46.57], [-10.6, 0.8, 45.97], [-10.21, 2.96, 45.32], [-12.23, 3.94, 44.86], [-11.73, 6.23, 44.09], [-8.85, 2.84, 43.48], [-13.26, 2.94, 42.83], [-0.15, 4.07, 42.09], [-9.69, 1.84, 41.59], [-11.6, 2.96, 40.99], [-11.21, 5.11, 40.34], [-8.17, 1.71, 39.88], [-12.72, 1.81, 39.11], [-14.91, 2.8, 38.49], [-9.2, 0.71, 37.85], [-11.26, 1.86, 37.11], [-10.7, 4.03, 36.58], [-12.62, 5.15, 36.01], [-12.14, 0.72, 35.31], [-9.09, 3.97, 34.96], [-13.81, 4.12, 34.07], [-10.96, 0.57, 33.37], [-10.63, 2.95, 33.38], [-12.28, 4.16, 32.2], [-1.83, 4.44, 55.61], [-13.86, 0.7, 56.28], [-3.2, 0.19, 54.96], [-4.99, 1.7, 54.76], [-14.7, 6.31, 54.19], [-1.71, 0.66, 53.4], [-1.16, 3.0, 52.78], [-13.35, 6.31, 52.06], [-2.65, 6.27, 51.54], [-4.54, 0.84, 50.96], [-14.28, 5.18, 50.3], [-1.11, 6.17, 49.84], [-0.61, 1.88, 49.07], [-2.8, 2.87, 48.46], [-2.14, 5.16, 47.82], [-4.21, 6.29, 47.07], [-3.64, 1.87, 46.57], [-0.48, 5.19, 45.97], [-0.09, 0.77, 45.32], [-2.11, 1.75, 44.86], [-1.61, 4.04, 44.09], [-13.92, 0.65, 43.48], [-3.14, 0.75, 42.83], [-5.21, 1.88, 42.09], [-14.75, 6.22, 41.59], [-1.48, 0.77, 40.99], [-1.08, 2.92, 40.34], [-13.23, 6.1, 39.88], [-2.6, 6.2, 39.11], [-4.79, 0.61, 38.49], [-14.26, 5.1, 37.85], [-1.14, 6.24, 37.1], [-0.59, 1.84, 36.58], [-2.5, 2.96, 36.0], [-2.02, 5.11, 35.3], [-14.15, 1.79, 34.96], [-3.7, 1.94, 34.05], [-0.82, 4.96, 33.37], [-0.5, 0.77, 33.38], [-2.16, 1.95, 32.18], [-6.89, 2.24, 55.61], [-3.74, 5.08, 56.28], [-8.26, 4.58, 54.96], [-10.05, 6.09, 54.76], [-4.57, 4.12, 54.19], [-6.78, 5.05, 53.4], [-6.22, 0.8, 52.78], [-3.23, 4.11, 52.06], [-7.71, 4.07, 51.54], [-9.61, 5.22, 50.96], [-4.15, 2.99, 50.3], [-6.18, 3.97, 49.84], [-5.67, 6.26, 49.07], [-7.86, 0.68, 48.46], [-7.2, 2.97, 47.82], [-9.27, 4.1, 47.07], [-8.7, 6.26, 46.57], [-5.54, 2.99, 45.97], [-5.15, 5.15, 45.32], [-7.17, 6.13, 44.86], [-6.67, 1.85, 44.09], [-3.79, 5.03, 43.48], [-8.2, 5.13, 42.83], [-10.27, 6.26, 42.09], [-4.63, 4.03, 41.59], [-6.54, 5.15, 40.99], [-6.15, 0.73, 40.34], [-3.11, 3.91, 39.88], [-7.66, 4.0, 39.11], [-9.85, 5.0, 38.49], [-4.14, 2.9, 37.85], [-6.19, 4.05, 37.1], [-5.64, 6.22, 36.57], [-7.56, 0.77, 36.01], [-7.06, 2.91, 35.3], [-4.04, 6.18, 34.93], [-8.78, 6.31, 34.09], [-5.88, 2.79, 33.36], [-5.59, 5.17, 33.35], [-7.28, 6.37, 32.2]], "largest_force_eV_per_A": 0.021}, "run_times": ["structure search with the learned potential PET-MAD and D3 (216 atoms): 319 s on 16 vCPUs (Intel Xeon).", "r²SCAN+rVV10 potentials and edges of a bulk crystal in our DFT code, 2 runs (3 to 8 atoms): 5 to 6 s each on 16 vCPUs (AMD EPYC).", "HSE06 band edges of a bulk crystal in our DFT code, 2 runs (3 to 8 atoms): 7 to 9 s each on 16 vCPUs (AMD EPYC).", "r²SCAN+rVV10 relaxation of a slab in our DFT code, 2 runs (216 atoms): 1,045 to 1,451 s each on 60 vCPUs (Intel Xeon).", "r²SCAN+rVV10 single point of a slab in our DFT code, 2 runs (216 atoms): 387 to 454 s each on 60 vCPUs (Intel Xeon).", "r²SCAN+rVV10 relaxation of a slab in our DFT code, 3 runs (96 to 120 atoms): 97 to 550 s each on 16 vCPUs (AMD EPYC, Intel Xeon).", "r²SCAN+rVV10 single point of a slab in our DFT code, 3 runs (96 to 120 atoms): 125 to 199 s each on 16 vCPUs (AMD EPYC, Intel Xeon)."]}